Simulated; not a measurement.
{"formula": "LiAc4RhO8", "space_group": "Cmmm", "property": "effective masses", "method": {"name": "r²SCAN without spin–orbit coupling or phonons, as the bare bands' conductivity masses, averaged over each edge's carriers at 300 K", "program": "The DFT code and BoltzTraP2 26.3.1"}, "notes": ["A carrier's mass is the harmonic mean over directions.", "The distance to the next band is the least at one k-point, among the states within 0.1 eV of the edge.", "The masses are averaged over magnetic domains.", "Spin–orbit coupling on its heavy atoms can change the masses markedly.", "The moments are held in their order, which a real crystal may have lost at 300 K. Another order, even of nearly the same energy, can halve or double a heavy mass.", "Values are capped at 50 mₑ. A heavier mass is only rough, and the interpolation's noise can make it far too light.", "The remaining notes are on the crystal's structure and ground state.", "The magnetic orders were compared without spin–orbit coupling, which is strong on Rh, and can change which is lowest.", "r²SCAN can choose the wrong magnetic order, or give one to a crystal that really has none."], "caution": "Some of these results are doubtful; see the notes after them.", "structure": {"cell": {"a": 5.896, "b": 13.088, "c": 5.847}, "sites": [["Li", "2a", 0, 0, 0], ["Rh", "2c", 0.5, 0, 0.5], ["Ac", "4i", 0, 0.3529, 0], ["Ac", "4j", 0, 0.1491, 0.5], ["O", "8m", 0.25, 0.25, 0.2474], ["O", "8o", 0.2589, 0, 0.2632]], "relaxed_in": "r²SCAN", "starting_structure": "a guess, made by putting other elements into another crystal's structure, and relaxing or resizing it with learned potentials"}, "values": {"electron_mass_mₑ": "over 50", "electron_masses_by_direction_mₑ": {"along c": "over 50", "along a": "over 50", "along b": "over 50"}, "electron_density_of_states_mass_mₑ": 19, "effective_density_of_conduction_states_at_300_K_per_cm3": 2.1e+21, "distance_to_the_next_conduction_band_of_its_spin_eV": 0.19, "hole_mass_mₑ": 22, "hole_masses_by_direction_mₑ": {"along b": 12, "along a": 23, "along c": "over 50"}, "hole_density_of_states_mass_mₑ": 13, "effective_density_of_valence_states_at_300_K_per_cm3": 1.2e+21, "distance_to_the_next_valence_band_of_its_spin_eV": 0.52}, "ground_state": {"method": "r²SCAN", "program": "dft", "energy_above_hull_meV_per_atom": 13, "magnetic_order": "antiferromagnetic", "kind_of_order_is_decided_in_this_method": false}, "notes_on_the_results": {"notes": ["Electrons: 56 mₑ along c, 58 along a and 390 along b, with a harmonic mean of 80. Their density-of-states mass, with all bands and valleys, is 19.4 mₑ. At the edge's own wavevector, the next band of its spin lies 0.21 eV higher. Among the states within 0.1 eV of the edge, that vertical distance falls to about 0.19 eV.", "Holes: 12.0 mₑ along b, 22.7 along a and 86 along c, with a harmonic mean of 21.6. Their density-of-states mass, with all bands and valleys, is 13.1 mₑ. At the edge's own wavevector, the next band of its spin lies 0.52 eV lower. Among the states within 0.1 eV of the edge, that vertical distance is no smaller.", "The gap of these bands, 0.52 eV, is well under HSE06's, 1.83, but HSE06 can overstate the gaps of such compounds, so either may be the nearer.", "The real crystal may be a metal, without these band edges.", "The magnetic cell is twice as large as the crystal's primitive cell. That folds the bands, so the next band can be the same one, brought from another wavevector.", "The remaining notes are on the crystal's structure and ground state.", "The magnetic order is undecided, since the states that were compared may fill their orbitals differently.", "Without a U, the gap in r²SCAN of a compound with moments on an open d shell can be several times too narrow."], "on_the_method": {"known_error": "We have no test on magnets or on bands as narrow as its electrons' and holes', whose masses depend strongly on the functional, and whose real carriers often hop as small polarons."}}, "run_times": {"this_property": ["r²SCAN single point with band energies, 5 runs (28 atoms, 100 k-points, spin-polarised): from 75 s (bands at 2 k-points) to 5.8 min (bands at 320 k-points) on 16 vCPUs (Intel Xeon), summing to 16 min.", "BoltzTraP2, band interpolation and Boltzmann transport (28 atoms, 6 bands, 89 irreducible k-points): 3 s on 4 vCPUs (AMD EPYC).", "Together these used 4.3 vCPU-hours."]}}